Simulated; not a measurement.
{"series": "Re clusters on α-cristobalite SiO₂(101) with 4.9 F per nm²", "what_changes": "the number of atoms", "about": "These values are gathered from the members' own records, and the series may have further members that aren't given here. A pair of members is compared in the methods that have both. The methods disagree on it if two put it in opposite orders, each by more than any stated margin, and it's otherwise too close to tell if one is within that margin. Signs are counted likewise. A percentage is null where the mean size is within the margin. Agreement between methods doesn't show that they're right.", "quantities": [{"quantity": "heaped less flat, for the whole cluster (positive if flat is lower), in eV", "methods_and_checks": ["Slab DFT in our DFT code, on the lowest flat and heaped clusters that a search with learned potentials and DFT found. Each semilocal method relaxed those, and any hybrid's or VASP's values are single points. A positive binding is a gain. One that breaks or much stretches a bond of the slab counts as reacted, and is used only where no other was found, or where most clusters react. A cluster is heaped if an atom sits on top of others, or stands over 1.2 Å above one and clearly further from the slab, so an upright one counts. Any other is called flat, and can be tilted, puckered or even three-dimensional. Either may be a saddle. This method missed our own marks against measurements. In r²SCAN+rVV10, dimers' binding on metals had a median error of 47% (0.09 eV; always guessing the measured median gives 34%), too strong in 6 of 14, with the right sign in 10 of 11 changes over 0.1 eV. Lone atoms' binding, nearly all on metals, had a median error of 26% (0.53 eV; always guessing the measured median gives 15%), too strong in 21 of 26, with the right sign in 48 of 62 changes over 0.1 eV. Whether the flat cluster of six is the lower gave the observed wetting in 50 of 59 pairs, and wrongly said 'wets' in 9 and 'does not wet' in 0, while guessing that metals alone are wetted gets 50. No nitride, silica or passivated face was among these. The search can miss a form's lowest cluster, and the slab, its mesh or a sheet's cell can be too small. A search of twice the effort from another seed, on 25 random pairs whose surface mostly stays intact, ended over 0.1 eV lower for 8 of 129 structures and as much higher for 1 (by at most 1.2 eV, or 11% of that one's binding against free atoms). It found 6 forms that the first hadn't, and missed 3. With a denser mesh (and a metal one layer thicker) or a wider sheet, the binding per atom of 12 clusters of four against free atoms moved by at most 0.09 eV (2%). Heaped less flat moved by at most 0.11 eV (10% of its mean size), but for one case whose new search missed the lowest heap, by 2.0 eV."], "members": [{"member": "2 atoms", "note": "Its heaped form reaches 1.7 Å deeper than the flat one, into the surface or a hollow of it, and so isn't a mound on top. A reacted structure lies 1.7 eV lower in r²SCAN+rVV10. Its own record lists doubts.", "r²SCAN+rVV10": -0.08, "HSE06+D3(BJ)": -0.11}, {"member": "3 atoms", "note": "A reacted structure lies 2.9 eV lower in r²SCAN+rVV10. Its own record lists doubts.", "r²SCAN+rVV10": -0.13}, {"member": "4 atoms", "note": "A reacted structure lies 4.6 eV lower in r²SCAN+rVV10. Its own record lists doubts.", "r²SCAN+rVV10": -0.09, "PBEsol": -0.21, "rev-vdW-DF2": -0.03, "HSE06+D3(BJ)": -0.09}], "agreement": {"margin": 0.05, "all methods": {"on_each_member's_sign": {"agree": 1, "disagree": 0, "too_close_to_tell": 1}, "on_each_pair's_order": {"agree": 0, "disagree": 0, "too_close_to_tell": 1}}, "HSE06+D3(BJ) against r²SCAN+rVV10": {"on_each_member's_sign": {"agree": 2, "disagree": 0}, "on_each_pair's_order": {"agree": 0, "disagree": 0, "too_close_to_tell": 1}, "mean_difference": -0.015, "mean_absolute_difference_as_percent_of_the_mean_size": 17.6, "mean_absolute_difference_in_changes_between_members_as_percent_of_their_mean_size": null}}}, {"quantity": "binding of the last atom, against a lone adatom, in eV", "methods_and_checks": ["Slab DFT in our DFT code, on the lowest flat and heaped clusters that a search with learned potentials and DFT found. Each semilocal method relaxed those, and any hybrid's or VASP's values are single points. A positive binding is a gain. One that breaks or much stretches a bond of the slab counts as reacted, and is used only where no other was found, or where most clusters react. A cluster is heaped if an atom sits on top of others, or stands over 1.2 Å above one and clearly further from the slab, so an upright one counts. Any other is called flat, and can be tilted, puckered or even three-dimensional. Either may be a saddle. This method missed our own marks against measurements. In r²SCAN+rVV10, dimers' binding on metals had a median error of 47% (0.09 eV; always guessing the measured median gives 34%), too strong in 6 of 14, with the right sign in 10 of 11 changes over 0.1 eV. Lone atoms' binding, nearly all on metals, had a median error of 26% (0.53 eV; always guessing the measured median gives 15%), too strong in 21 of 26, with the right sign in 48 of 62 changes over 0.1 eV. Whether the flat cluster of six is the lower gave the observed wetting in 50 of 59 pairs, and wrongly said 'wets' in 9 and 'does not wet' in 0, while guessing that metals alone are wetted gets 50. No nitride, silica or passivated face was among these. The search can miss a form's lowest cluster, and the slab, its mesh or a sheet's cell can be too small. A search of twice the effort from another seed, on 25 random pairs whose surface mostly stays intact, ended over 0.1 eV lower for 8 of 129 structures and as much higher for 1 (by at most 1.2 eV, or 11% of that one's binding against free atoms). It found 6 forms that the first hadn't, and missed 3. With a denser mesh (and a metal one layer thicker) or a wider sheet, the binding per atom of 12 clusters of four against free atoms moved by at most 0.09 eV (2%). Heaped less flat moved by at most 0.11 eV (10% of its mean size), but for one case whose new search missed the lowest heap, by 2.0 eV."], "members": [{"member": "2 atoms", "note": "Its heaped form reaches 1.7 Å deeper than the flat one, into the surface or a hollow of it, and so isn't a mound on top. A reacted structure lies 1.7 eV lower in r²SCAN+rVV10. Its own record lists doubts.", "r²SCAN+rVV10": 3.34, "HSE06+D3(BJ)": 2.12}, {"member": "3 atoms", "note": "A reacted structure lies 2.9 eV lower in r²SCAN+rVV10. Its own record lists doubts.", "r²SCAN+rVV10": 3.65}, {"member": "4 atoms", "note": "A reacted structure lies 4.6 eV lower in r²SCAN+rVV10. Its own record lists doubts.", "r²SCAN+rVV10": 5.17, "PBEsol": 6.39, "rev-vdW-DF2": 5.57}]}, {"quantity": "energy per atom over the bulk metal, in eV", "methods_and_checks": ["Slab DFT in our DFT code, on the lowest flat and heaped clusters that a search with learned potentials and DFT found. Each semilocal method relaxed those, and any hybrid's or VASP's values are single points. A positive binding is a gain. One that breaks or much stretches a bond of the slab counts as reacted, and is used only where no other was found, or where most clusters react. A cluster is heaped if an atom sits on top of others, or stands over 1.2 Å above one and clearly further from the slab, so an upright one counts. Any other is called flat, and can be tilted, puckered or even three-dimensional. Either may be a saddle. This method missed our own marks against measurements. In r²SCAN+rVV10, dimers' binding on metals had a median error of 47% (0.09 eV; always guessing the measured median gives 34%), too strong in 6 of 14, with the right sign in 10 of 11 changes over 0.1 eV. Lone atoms' binding, nearly all on metals, had a median error of 26% (0.53 eV; always guessing the measured median gives 15%), too strong in 21 of 26, with the right sign in 48 of 62 changes over 0.1 eV. Whether the flat cluster of six is the lower gave the observed wetting in 50 of 59 pairs, and wrongly said 'wets' in 9 and 'does not wet' in 0, while guessing that metals alone are wetted gets 50. No nitride, silica or passivated face was among these. The search can miss a form's lowest cluster, and the slab, its mesh or a sheet's cell can be too small. A search of twice the effort from another seed, on 25 random pairs whose surface mostly stays intact, ended over 0.1 eV lower for 8 of 129 structures and as much higher for 1 (by at most 1.2 eV, or 11% of that one's binding against free atoms). It found 6 forms that the first hadn't, and missed 3. With a denser mesh (and a metal one layer thicker) or a wider sheet, the binding per atom of 12 clusters of four against free atoms moved by at most 0.09 eV (2%). Heaped less flat moved by at most 0.11 eV (10% of its mean size), but for one case whose new search missed the lowest heap, by 2.0 eV."], "members": [{"member": "2 atoms", "note": "Its heaped form reaches 1.7 Å deeper than the flat one, into the surface or a hollow of it, and so isn't a mound on top. A reacted structure lies 1.7 eV lower in r²SCAN+rVV10. Its own record lists doubts.", "r²SCAN+rVV10": 6.11}, {"member": "3 atoms", "note": "A reacted structure lies 2.9 eV lower in r²SCAN+rVV10. Its own record lists doubts.", "r²SCAN+rVV10": 5.45, "PBEsol": 5.58, "rev-vdW-DF2": 5.22}, {"member": "4 atoms", "note": "A reacted structure lies 4.6 eV lower in r²SCAN+rVV10. Its own record lists doubts.", "r²SCAN+rVV10": 4.74, "PBEsol": 4.77, "rev-vdW-DF2": 4.51}, {"member": "6 atoms", "note": "A reacted structure lies 2.4 eV lower in r²SCAN+rVV10. Its own record lists doubts.", "r²SCAN+rVV10": 3.74, "PBEsol": 3.74, "rev-vdW-DF2": 3.57}], "agreement": {"margin": 0.04, "all methods": {"on_each_member's_sign": {"agree": 3, "disagree": 0}, "on_each_pair's_order": {"agree": 3, "disagree": 0}}, "PBEsol against r²SCAN+rVV10": {"on_each_member's_sign": {"agree": 3, "disagree": 0}, "on_each_pair's_order": {"agree": 3, "disagree": 0}, "mean_difference": 0.0533, "mean_absolute_difference_as_percent_of_the_mean_size": 1.1, "mean_absolute_difference_in_changes_between_members_as_percent_of_their_mean_size": 7.6}, "rev-vdW-DF2 against r²SCAN+rVV10": {"on_each_member's_sign": {"agree": 3, "disagree": 0}, "on_each_pair's_order": {"agree": 3, "disagree": 0}, "mean_difference": -0.21, "mean_absolute_difference_as_percent_of_the_mean_size": 4.5, "mean_absolute_difference_in_changes_between_members_as_percent_of_their_mean_size": 3.5}}}]}